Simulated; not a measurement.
{"formula": "Ca4Au5Si3", "space_group": "Cm", "property": "orbital make-up of the electronic states", "method": {"name": "r²SCAN, with Löwdin's projections of the states", "program": "our DFT code", "known_error": "In our tests on 61 crystals, our DFT code and VASP agreed within 0.05 eV on a centre and 1 point on a share nine times in ten, but another choice of orbitals often changes a share by 10 to 60% of itself, and typically moves a centre by 0.1 eV, or by 0.3 for an early metal's d and 0.7 for a metal's p."}, "notes": ["Our DFT code projects the states on free atoms' orbitals, made orthogonal by Löwdin's method, and our own script averages over energy, so counts and shares are approximate.", "A shell's centre is the mean energy of the middle 80% of its filled states, over all its element's atoms, and its marks are the means around their 10% and 90% points. Its count includes its share of the bonds, so a formally empty shell has one too.", "Energies are from the Fermi level, and states are counted down to −12 eV, or −17 for Si 3p. A shell may have gaps between its marks, so its centre is a mean and needn't be a level. Weight in a distant band can pull a mark far out, and the centre too.", "Densities of states are of both spins, and are converged to about 5%, except beside narrow peaks and in dips. Those at the Fermi level are averaged over about 0.1 eV, so beside a steep edge they take in its tail.", "The rest of the states lies in shells that aren't named, such as most elements' outer s, or in no orbital, as between the atoms. Most metals' empty p shells aren't projected on, so their neighbours' counts and shares take in part of that weight.", "The empty d shell of Ca is projected on for the shares, and not for the counts.", "The d shell of Ca is wide enough to take in part of the neighbours' states, so its weight at the Fermi level can be too high.", "These states are calculated without spin–orbit coupling, which would split Au 5d."], "structure": {"cell": {"a": 10.54, "b": 4.446, "c": 10.587, "beta": 93.96}, "sites": [["Ca", "2a", 0, 0, 0], ["Ca", "2a", 0.1914, 0, 0.2878], ["Ca", "2a", 0.4895, 0, 0.4986], ["Ca", "2a", 0.6945, 0, 0.7936], ["Au", "2a", 0.1887, 0, 0.5834], ["Au", "2a", 0.4075, 0, 0.7981], ["Au", "2a", 0.4815, 0, 0.1914], ["Au", "2a", 0.7178, 0, 0.075], ["Au", "2a", 0.8924, 0, 0.3181], ["Si", "2a", 0.2965, 0, 0.0045], ["Si", "2a", 0.7911, 0, 0.5259], ["Si", "2a", 0.9725, 0, 0.6949]], "relaxed_in": "r²SCAN", "starting_structure": "a guess, made by putting other elements into another crystal's structure, and relaxing or resizing it with learned potentials"}, "values": {"filled_shells": {"Au 5d": {"electrons_per_atom": 9.7, "centre_eV": -5.04, "lower_mark_eV": -6.0, "upper_mark_eV": -3.5}, "Si 3p": {"electrons_per_atom": 3.6, "centre_eV": -3.14, "lower_mark_eV": -6.4, "upper_mark_eV": -0.6}}, "states_at_the_fermi_level_per_eV_per_atom": 0.37, "mean_states_per_eV_per_atom_in_ranges_from_the_fermi_level": {"−1.5 to 0 eV": 0.37, "−0.3 to 0 eV": 0.25, "0 to 0.3 eV": 0.3, "0 to 1.5 eV": 0.34}, "shares_at_the_fermi_level_percent": {"Ca 3d": 32, "Si 3p": 26, "Au 5d": 8, "the rest": 34}, "states_at_the_fermi_level_per_eV_per_atom_of_its_element": {"Ca 3d": 0.36, "Au 5d": 0.069, "Si 3p": 0.39}}, "ground_state": {"method": "r²SCAN", "program": "our DFT code", "energy_above_hull_meV_per_atom": 0, "magnetic_order": "none"}, "notes_on_the_results": {"notes": ["Within 1.5 eV of the Fermi level the density of states, per eV and atom and averaged over about 0.1 eV, is highest (0.55) at +1.20 eV. It stays above half of that from +0.43 to +1.48 eV. Within 1.5 eV of the Fermi level it is lowest (0.21) at −0.20 eV."]}, "run_times": {"this_property": ["Our DFT code, r²SCAN single point with density of states, 2 runs (12 atoms, 324 k-points, 1,792-point k-mesh for the density of states): 2.2 min each on 16 vCPUs (AMD EPYC).", "Of these, the runs added for the analysis of the shells (methods run: r²SCAN) used 36 vCPU-minutes.", "Of these, the runs added for the analysis of the Fermi level (methods run: r²SCAN) used 36 vCPU-minutes.", "A calculation may also rest on runs that weren't added for it."]}}